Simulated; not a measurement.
{"formula": "AgRhF7", "space_group": "Pnma", "property": "Bader charges", "method": {"name": "r²SCAN, with Bader's analysis of the density", "program": "our DFT code", "known_error": "In our tests on over 100 crystals, our DFT code's and VASP's mean charges of an element differed by 0.01 e in the median, and by about 0.3 e at most, in perchlorates, where our DFT code's match a calculation with all the electrons."}, "notes": ["Sites are numbered by element in the order of the structure's list, and are given only where an element's atoms differ by 0.05 e or more.", "A Bader charge is not an oxidation state: in a salt it's usually smaller, and in an alloy it also counts how the atoms share the space.", "Our own script averages the atoms' charges, and gives any maximum of the density on a bond between two like atoms of a non-metal or metalloid to those atoms.", "The remaining notes are on the crystal's structure and ground state.", "r²SCAN can choose the wrong magnetic order, or give one to a crystal that really has none."], "caution": "The crystal's structure or ground state is in some doubt; see the notes after the results.", "values": {"mean_charges_e": {"Ag": 1.34, "Rh": 2.29, "F": -0.52}, "charges_of_unlike_sites_e": {"F1": -0.5, "F2": -0.41, "F3": -0.58, "F4": -0.54, "F5": -0.52}, "mean_basin_volumes_Å3": {"Ag": 14.7, "Rh": 9.6, "F": 15.0}}, "structure": {"cell": {"a": 7.724, "b": 7.001, "c": 10.174}, "sites": [["Ag", "4c", 0.1489, 0.25, 0.2435], ["Rh", "4c", 0.307, 0.25, 0.5587], ["F", "4c", 0.0259, 0.25, 0.0149], ["F", "4c", 0.0928, 0.25, 0.6306], ["F", "4c", 0.4014, 0.25, 0.1898], ["F", "8d", 0.1182, 0.5631, 0.1808], ["F", "8d", 0.2385, 0.066, 0.4343]], "relaxed_in": "r²SCAN", "starting_structure": "a guess, made by putting other elements into another crystal's structure, and relaxing or resizing it with learned potentials"}, "ground_state": {"method": "r²SCAN", "program": "our DFT code", "energy_above_hull_meV_per_atom": 0, "magnetic_order": "antiferromagnetic"}, "notes_on_the_results": {"notes": ["The basins leave out 6% of the cell, where the density is under 0.001 electrons per bohr³.", "The remaining notes are on the crystal's structure and ground state.", "Without a U, the gap in r²SCAN of a compound with moments on an open d shell can be several times too narrow.", "The ground state leaves out spin–orbit coupling, which is strong on Rh, and can change or remove the moments, and with them the order and any gap."]}, "run_times": {"this_property": ["Our DFT code, r²SCAN single point with Bader charges (36 atoms, 72 k-points, spin-polarised): 1.9 min on 16 vCPUs (AMD EPYC)."]}}